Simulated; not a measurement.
{"formula": "Rb3TlAt4", "space_group": "I4/mmm", "property": "orbital make-up of the electronic states", "method": {"name": "r²SCAN+rVV10, with Löwdin's projections of the states", "program": "our DFT code", "known_error": "In our tests on 61 crystals, our DFT code and VASP agreed within 0.05 eV on a centre and 1 point on a share nine times in ten, but another choice of orbitals often changes a share by 10 to 60% of itself, and typically moves a centre by 0.1 eV, or by 0.3 for an early metal's d and 0.7 for a metal's p."}, "notes": ["Our DFT code projects the states on free atoms' orbitals, made orthogonal by Löwdin's method, and our own script averages over energy, so counts and shares are approximate.", "A shell's centre is the mean energy of the middle 80% of its filled states, over all its element's atoms, and its marks are the means around their 10% and 90% points. Its count includes its share of the bonds, so a formally empty shell has one too.", "Energies are from the valence-band top, and states are counted down to −17 eV. A shell may have gaps between its marks, so its centre is a mean and needn't be a level. Weight in a distant band can pull a mark far out, and the centre too.", "The shares of the highest filled and the lowest empty state are means over any states that are degenerate with them. Those within 0.3 eV can differ, since a flatter band nearby can outweigh that state.", "The rest of the states lies in shells that aren't named, such as most elements' outer s, or in no orbital, as between the atoms. Most metals' empty p shells aren't projected on, so their neighbours' counts and shares take in part of that weight.", "These states are calculated without spin–orbit coupling, which would split At 6p, Rb 4p and Tl 6p.", "The remaining notes are on the crystal's structure and ground state.", "Nearly all the compounds of At from which the hull is built are copies of like elements' compounds, so a missing competing phase is likelier than usual.", "Spin–orbit coupling, left out unless a result names it, is strong in At. In our r²SCAN tests it raised four astatides' formation energies by 0.2 eV per At atom, lowered KAtF₄'s by as much, and narrowed the astatides' gaps by up to 0.9 eV.", "The gap in r²SCAN+rVV10 is typically 20 to 30% too narrow, by our tests.", "With spin–orbit coupling a gap in r²SCAN+rVV10 is usually too narrow, so it needn't be nearer the real one than the gap without."], "values": {"filled_shells": {"Rb 4p": {"electrons_per_atom": 6.0, "centre_eV": -10.24, "lower_mark_eV": -10.3, "upper_mark_eV": -10.2}, "Tl 6s": {"electrons_per_atom": 2.0, "centre_eV": -4.22, "lower_mark_eV": -4.8, "upper_mark_eV": -0.5}, "Tl 6p": {"electrons_per_atom": 1.0, "centre_eV": -2.14, "lower_mark_eV": -11.2, "upper_mark_eV": -0.9}, "At 6p": {"electrons_per_atom": 5.6, "centre_eV": -1.01, "lower_mark_eV": -1.6, "upper_mark_eV": -0.6}}, "shares_within_0.3_eV_of_the_valence_band_top_percent": {"At 6p": 78, "Tl 6s": 19, "Tl 6p": 2, "the rest": 2}, "shares_within_0.3_eV_of_the_conduction_band_bottom_percent": {"Tl 6p": 86, "At 6p": 4, "the rest": 10}, "shares_of_the_highest_filled_state_percent": {"At 6p": 75, "Tl 6s": 24, "the rest": 1}, "shares_of_the_lowest_empty_state_percent": {"Tl 6p": 90, "At 6p": 1, "the rest": 9}}, "structure": {"cell": {"a": 7.358, "c": 14.734}, "sites": [["Rb", "2a", 0, 0, 0], ["Rb", "4d", 0, 0.5, 0.25], ["Tl", "2b", 0, 0, 0.5], ["At", "4c", 0, 0.5, 0], ["At", "4e", 0, 0, 0.2573]], "relaxed_in": "r²SCAN+rVV10", "starting_structure": "a guess, made by putting other elements into another crystal's structure, with its cell estimated from like compounds, by learned potentials and a fit to DFT's volumes"}, "ground_state": {"method": "r²SCAN+rVV10", "program": "our DFT code", "energy_above_hull_meV_per_atom": 12, "magnetic_order": "none"}, "notes_on_the_results": {"notes": ["The highest energy at which Rb 4p holds most of the states is −10.14 eV, and the next band begins 5.30 eV above that."]}, "run_times": {"this_property": ["Our DFT code, r²SCAN+rVV10 single point with density of states (8 atoms, 4×4×4 k-mesh, 9×9×9 k-mesh for the density of states): 30 s on 16 vCPUs (Intel Xeon)."]}}